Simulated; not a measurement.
{"film": "amorphous In–Ga–Zn oxide (In:Ga:Zn = 3:1:1)", "defect": "an oxygen vacancy", "series": "Oxygen vacancies in amorphous In–Ga–Zn oxide (In:Ga:Zn = 3:1:1), from site to site", "method": "Plane-wave PAW DFT in our DFT code, at the one k-point (¼, ¼, ¼) and at the film's own fixed lattice. r²SCAN found the structures, with the middle of a smooth cutoff at 330 eV in the searches and then at 540 eV. HSE06, DD-PBE0 and HISS are single points at those structures, at 510 eV. DD-PBE0 has 1/ε∞ = 0.26 of exact exchange, by the film's calculated ε∞, and HISS is a double range-separated hybrid. An even number of electrons was relaxed without spin, and then tested for a lower magnetic state in r²SCAN, but in the hybrids only at saddles with a narrow gap. \"HSE06, relaxed\" is no single point, but has each structure converged again in HSE06. At each charge DFT relaxed starting structures about the site, and for a full shell that stayed there a learned potential proposed more. The lowest form at the site was taken, which needn't be the lowest in the cell. Where hops were searched, it then settled, step by step, into any lower minimum that it reaches with its electrons kept, either over less than 0.2 eV or, if that minimum is no hop away, by a way no higher than its lowest hop. Values are for the settled form unless they say otherwise. A vacancy lies at that O site of the perfect film which is left over when all O are matched to those by the least movement, so it can move while trapped electrons stay on some of the same metals. An ionised one often settles at another site, and its main level then includes that move. Annealing, which wasn't done, would let an ionised one find lower sites and the glass close up further about it, and so raise its levels. A hop moves an O or H by over 1.5 Å to another site, or changes what an H is bonded to. It keeps any trapped electrons at every minimum and saddle on its way, and in r²SCAN has a barrier back of at least 0.15 eV. Its barrier is r²SCAN's highest saddle over the start, with no zero-point energy or correction for images. Where it has several, those within 0.1 eV of that one were tested too, and some lower ones, as where its prefactor is large. Its rate adds the waiting time over any of them that lengthens the wait by a quarter or more in some method. An untested one may still be the slowest. A rate is along that one way, and counts no time in any minimum but the start. A hop's end may fall further. A single hop may be undone, so these aren't the activation energies of diffusion. Climbing-image nudged elastic bands (NEBs) ran towards the likeliest neighbouring minima. A saddle was sought at each hump, and any that converged was relaxed down both sides, until saddles, or NEBs with no hump, joined the two ends, or a few rounds had run. The lowest hops found are given, with each sort of end in turn. Rates are from harmonic transition-state theory with quantum modes and no thermal expansion, times Skodje and Truhlar's tunnelling factor for a parabolic barrier. A prefactor is one saddle's rate divided by exp(−barrier/kT), so it includes the zero-point energy, which the barrier leaves out. Every method's rate has r²SCAN's prefactor, in which any other mode within 15 cm⁻¹ of zero counts as 15. The modes are the whole cell's, at the lower cutoff. Structures and charges are r²SCAN's. In, Ga and Zn count as bonded to O within 2.65, 2.35 and 2.5 Å, and to H within 2.45, 2.2 and 2.25. A bond to O is broken or made if it passes that by 0.15 Å on both sides. Coordinates are in Å from the O, the vacant site, the H or the middle of two H.", "film's_making": "The film is modelled by 8 cubic, periodic and stoichiometric cells of 168 atoms, with no surface and no hydrogen of their own. A learned potential cooled each from a melt, at 10 K/ps from 1,900 to 700 K, at no pressure. r²SCAN relaxed the cells to zero pressure, though a cube keeps a shear stress of about 1 GPa, and aged them: it put a vacancy (neutral, and +2) or a proton at each O, or a hydride beside each metal atom, relaxed, undid that and relaxed again, and kept any form that was over 0.04 eV lower with no O–O or metal–metal bond. A wider search can still find lower ones. A sputtered or ALD film isn't made so, and its structure may differ.", "known_errors": "At 34 sites r²SCAN's search was repeated with twice the effort and another seed. Of their 50 lowest barriers, 37 stayed within 0.05 eV. The rest moved by a median of 24%, and three several-fold, mostly as the defect began in another form. At the full cutoff and with opposite finite differences, 12 hops' r²SCAN prefactors moved by 0.08 of a decade (root mean square; 20%), but the harmonic approximation itself wasn't tested. Converged again in cells eight times as large, in r²SCAN at the lower cutoff, 61 barriers moved by 0.10 eV (root mean square; 12% of their mean), and most where the defect rearranges the film widely. Nine more had saddles whose filled level lay over r²SCAN's conduction edge or within 0.3 eV of it, and at least four of those ionised. Even with their electrons kept at the defect, the nine fell by 25% on average (17% in HSE06 at those structures), and two by over 75%. At the same structures, 31 r²SCAN barriers differed in VASP by 0.05 eV (root mean square; 6%). Against the RPA at the same structures, 36 barriers of defects with H were on average 12% lower in r²SCAN, and 7 to 8% in HSE06 and DD-PBE0, while HISS's scattered by 12%. For 24 of bare vacancies, the root mean square difference was 5% in HSE06 and DD-PBE0, 10% in r²SCAN and 14% in HISS. ", "lab_check": "We found no measured barrier or rate that is known to be this defect's, so these values are unchecked. Models of films' anneals and transistors' drift that were built on like calculations have missed their tests against measurements.", "cell": {"atoms": "In42 Ga14 Zn14 O98", "side_Å": 13.01, "film's_density_g/cm³": 6.27}, "site": "cell 1, site 127 (In2Ga2), an O that was chosen at random, apart from its cell's others", "charges": [{"charge": "+2", "start": {"vacant_O_site_in_the_perfect_film,_which_isn't_the_chosen_one": {"its_metals_(and_how_many_O_each_has)": "Ga at 1.82 Å (5 O), In at 2.02 Å (5 O), Ga at 2.13 Å (5 O)", "Bader_charge_e": -1.32, "electron's_potential_energy_over_the_mean_at_O_eV": 0.15}}, "search": "19 relaxations at neighbouring places, 21 NEBs and 29 saddles", "hops": [{"hop": "the vacancy moves", "saddles_on_the_way": 2, "at_the_highest": "a rearrangement on the way", "film's_change": {"furthest_move": "O by 2.52 Å", "move_over_0.5_Å": "4 O", "bonds_broken": "3 In–O and 2 Ga–O", "bonds_made": "4 In–O and 1 Ga–O"}, "saddle": {"its_unstable_mode_moves_most": "O", "moving_O's_metals": "Zn at 1.88 Å (4 O), In at 1.97 Å (5 O)", "atoms_within_3.5_Å_of_the_moving_O_xyz": "O 0.00 0.00 0.00; Zn -0.53 1.75 -0.45; In 1.29 -0.99 -1.12; O -1.98 -0.39 1.79; Ga -2.87 -0.57 0.20; O 0.86 2.89 0.39; O -0.42 1.90 -2.36; In -1.49 0.13 -2.69; O 2.14 -2.00 1.08; O 0.12 -1.26 -2.90; O -2.90 0.73 -1.14; In 1.47 -1.04 2.80; In -1.46 1.40 2.66; In 1.89 2.01 1.91; O -1.99 2.64 0.54; O 0.63 0.80 3.22; O 3.33 -0.37 -0.92", "imaginary_wavenumber_cm⁻¹": 124}, "end": {"metals_about_the_emptied_site": "In2GaZn"}, "end_over_the_start_eV": {"r²SCAN": 0.02, "HSE06": 0.0, "DD-PBE0": -0.02, "HISS": -0.13, "HSE06, relaxed": 0.03}, "barrier_eV": {"r²SCAN": 0.42, "HSE06": 0.39, "DD-PBE0": 0.38, "HISS": 0.33, "HSE06, relaxed": 0.39}, "barrier's_range_across_methods": {"eV": 0.1, "percent_of_their_mean": 25}, "zero-point_change_eV": 0.02, "rates": {"100 °C": {"prefactor_THz": 1.5, "log10_of_the_rate_per_second": {"r²SCAN": 6.5, "HSE06": 7.0, "DD-PBE0": 7.0, "HISS": 7.7, "HSE06, relaxed": 6.9}, "range_in_decades": 1.3}, "250 °C": {"prefactor_THz": 1.8, "log10_of_the_rate_per_second": {"r²SCAN": 8.2, "HSE06": 8.5, "DD-PBE0": 8.6, "HISS": 9.1, "HSE06, relaxed": 8.5}, "range_in_decades": 0.9}, "400 °C": {"prefactor_THz": 1.9, "log10_of_the_rate_per_second": {"r²SCAN": 9.1, "HSE06": 9.4, "DD-PBE0": 9.4, "HISS": 9.8, "HSE06, relaxed": 9.3}, "range_in_decades": 0.7}}}, {"hop": "the vacancy moves", "saddles_on_the_way": 1, "film's_change": {"furthest_move": "O by 2.90 Å", "move_over_0.5_Å": "3 O, 1 In and 1 Ga", "bonds_broken": "3 In–O and 1 Ga–O", "bonds_made": "2 In–O and 2 Ga–O"}, "saddle": {"its_unstable_mode_moves_most": "O", "moving_O's_metals": "Ga at 1.99 Å (5 O), In at 2.08 Å (5 O), In at 2.35 Å (6 O)", "atoms_within_3.5_Å_of_the_moving_O_xyz": "O 0.00 0.00 0.00; Ga -0.17 1.92 -0.48; In -0.02 -1.04 1.80; In -0.14 -0.64 -2.25; O 0.58 1.35 -2.11; O -1.86 2.07 0.39; O -1.99 -0.36 2.01; Ga 2.36 1.16 1.24; In -2.90 0.28 0.12; O 1.32 2.58 0.50; O 2.16 -0.59 1.96; O -2.22 0.41 -2.03; O 0.08 -2.63 -1.64; Zn -1.83 1.63 2.27; O 0.39 -3.05 1.37", "imaginary_wavenumber_cm⁻¹": 79}, "end": {"metals_about_the_emptied_site": "In4"}, "end_over_the_start_eV": {"r²SCAN": -0.18, "HSE06": -0.26, "DD-PBE0": -0.27, "HISS": -0.36, "HSE06, relaxed": -0.22}, "barrier_eV": {"r²SCAN": 0.93, "HSE06": 0.94, "DD-PBE0": 0.94, "HISS": 1.01, "HSE06, relaxed": 0.97}, "barrier's_range_across_methods": {"eV": 0.09, "percent_of_their_mean": 9}, "zero-point_change_eV": 0.0, "rates": {"100 °C": {"prefactor_THz": 0.51, "log10_of_the_rate_per_second": {"r²SCAN": -0.8, "HSE06": -1.0, "DD-PBE0": -1.0, "HISS": -1.9, "HSE06, relaxed": -1.5}, "range_in_decades": 1.2}, "250 °C": {"prefactor_THz": 0.48, "log10_of_the_rate_per_second": {"r²SCAN": 2.8, "HSE06": 2.7, "DD-PBE0": 2.6, "HISS": 1.9, "HSE06, relaxed": 2.3}, "range_in_decades": 0.8}, "400 °C": {"prefactor_THz": 0.47, "log10_of_the_rate_per_second": {"r²SCAN": 4.7, "HSE06": 4.7, "DD-PBE0": 4.6, "HISS": 4.1, "HSE06, relaxed": 4.4}, "range_in_decades": 0.6}}}, {"hop": "the vacancy moves", "saddles_on_the_way": 2, "film's_change": {"furthest_move": "O by 2.99 Å", "move_over_0.5_Å": "4 O, 1 Ga and 1 In", "bonds_broken": "6 In–O, 1 Ga–O and 1 Zn–O", "bonds_made": "5 In–O and 2 Ga–O"}, "saddle": {"its_unstable_mode_moves_most": "O", "moving_O's_metals": "In at 2.02 Å (5 O), Zn at 2.06 Å (5 O), In at 2.18 Å (6 O)", "atoms_within_3.5_Å_of_the_moving_O_xyz": "O 0.00 0.00 0.00; In 1.90 -0.04 0.69; Zn -0.80 -0.19 -1.89; In -1.90 1.00 0.33; O -2.25 -0.94 -0.53; O 2.20 -1.44 -0.89; O -1.43 1.78 -1.59; Ga -1.59 -2.37 0.50; O 1.17 0.98 2.52; O -1.57 0.80 2.43; O -1.04 2.98 0.81; O 0.47 0.48 -3.24; Zn 1.74 -0.86 -2.73; Ga -0.18 2.41 2.39; In -0.14 -0.44 3.46", "imaginary_wavenumber_cm⁻¹": 73}, "end": {"metals_about_the_emptied_site": "In3Zn"}, "end_over_the_start_eV": {"r²SCAN": -0.56, "HSE06": -0.5, "DD-PBE0": -0.5, "HISS": -0.49, "HSE06, relaxed": -0.46}, "barrier_eV": {"r²SCAN": 1.12, "HSE06": 1.1, "DD-PBE0": 1.1, "HISS": 1.1, "HSE06, relaxed": 1.12}, "barrier's_range_across_methods": {"eV": 0.02, "percent_of_their_mean": 2}, "zero-point_change_eV": 0.02, "rates": {"100 °C": {"prefactor_THz": 0.13, "log10_of_the_rate_per_second": {"r²SCAN": -4.0, "HSE06": -3.7, "DD-PBE0": -3.7, "HISS": -3.8, "HSE06, relaxed": -4.0}, "range_in_decades": 0.3}, "250 °C": {"prefactor_THz": 0.14, "log10_of_the_rate_per_second": {"r²SCAN": 0.4, "HSE06": 0.6, "DD-PBE0": 0.6, "HISS": 0.5, "HSE06, relaxed": 0.3}, "range_in_decades": 0.2}, "400 °C": {"prefactor_THz": 0.14, "log10_of_the_rate_per_second": {"r²SCAN": 2.8, "HSE06": 2.9, "DD-PBE0": 2.9, "HISS": 2.9, "HSE06, relaxed": 2.7}, "range_in_decades": 0.2}}}]}, {"charge": "0", "start": {"vacant_O_site_in_the_perfect_film,_which_isn't_the_chosen_one": {"its_metals_(and_how_many_O_each_has)": "Ga at 1.82 Å (5 O), In at 2.02 Å (5 O), Ga at 2.13 Å (5 O)", "Bader_charge_e": -1.32, "electron's_potential_energy_over_the_mean_at_O_eV": 0.15}, "trapped_electrons": {"of_the_highest_filled_level": "In with 3 O has 21% (and gains 0.72 e), Ga with 4 O has 15% (and gains 0.48 e)", "closest_of_those_metals": "In–Ga at 2.65 Å, against 3.37 in the perfect film"}}, "search": "20 relaxations at neighbouring places, 19 NEBs and 19 saddles", "ionising": "It can give electrons to the conduction band. In r²SCAN the lowest such way found has its top 0.69 eV over the start. That is only an upper bound, and has no rate, since the band lies well over its true edge at this k-point. That way is lower than any hop that was found at this charge, so in r²SCAN it would probably ionise first.", "hops": [{"hop": "the vacancy moves", "saddles_on_the_way": 2, "at_the_highest": "a rearrangement on the way", "film's_change": {"furthest_move": "O by 3.59 Å", "move_over_0.5_Å": "1 O", "bonds_broken": "2 In–O and 1 Ga–O", "bonds_made": "2 In–O and 1 Ga–O"}, "saddle": {"its_unstable_mode_moves_most": "O", "moving_O's_metals": "In at 2.06 Å (4 O), In at 2.13 Å (5 O), In at 2.23 Å (6 O)", "atoms_within_3.5_Å_of_the_moving_O_xyz": "O 0.00 0.00 0.00; In -0.32 -0.47 -1.98; In -0.02 -0.90 1.93; In 0.67 1.88 0.98; O 1.97 0.23 1.48; O -2.33 -0.01 -1.49; O -0.74 0.97 2.54; Zn -2.02 1.93 -1.16; Ga 2.96 -0.59 0.18; O 0.27 -2.49 -1.77; O -0.66 2.99 -0.26; O 2.62 -0.32 -1.61; Ga 2.10 1.51 -2.22; O -3.22 -0.20 1.11; O 2.32 2.49 -0.65", "imaginary_wavenumber_cm⁻¹": 142}, "end": {"trapped_electrons": {"of_the_highest_filled_level": "In with 4 O has 18% (and gains 0.55 e), In with 4 O has 17% (and gains 0.55 e)", "closest_of_those_metals": "In–In at 2.87 Å, against 3.52 in the perfect film"}, "metals_about_the_emptied_site": "In3"}, "end_over_the_start_eV": {"r²SCAN": 0.09, "HSE06": 0.08, "DD-PBE0": 0.08, "HISS": 0.08, "HSE06, relaxed": 0.08}, "barrier_eV": {"r²SCAN": 2.0, "HSE06": 2.26, "DD-PBE0": 2.34, "HISS": 2.61, "HSE06, relaxed": 2.26}, "barrier's_range_across_methods": {"eV": 0.61, "percent_of_their_mean": 27}, "zero-point_change_eV": -0.05, "rates": {"100 °C": {"prefactor_THz": 200.0, "log10_of_the_rate_per_second": {"DD-PBE0": -17.3, "HISS": -21.0}, "range_in_decades": 3.7}, "250 °C": {"prefactor_THz": 180.0, "log10_of_the_rate_per_second": {"DD-PBE0": -8.3, "HISS": -10.9}, "range_in_decades": 2.6}, "400 °C": {"prefactor_THz": 180.0, "log10_of_the_rate_per_second": {"DD-PBE0": -3.3, "HISS": -5.3}, "range_in_decades": 2.0}}, "notes": ["At the saddle, in r²SCAN, HSE06 and relaxed HSE06, the highest filled level lies over the conduction edge or within 0.3 eV of it, so in a larger cell the band may take its electrons.", "At the saddle, in HSE06, DD-PBE0 and HISS, two electrons are unpaired, though the structure was found without spin."]}]}], "note_on_the_runs": "A run of rough relaxations has up to four, with the time of all and the steps of the longest.", "run_times": ["rough r²SCAN relaxations of a search, in our DFT code, 13 runs (167 atoms): 50 to 549 s each on 8 vCPUs (AMD EPYC).", "rough r²SCAN bands, with their saddles and descents, in our DFT code, 40 runs (167 atoms): 223 to 2,171 s each on 8 vCPUs (AMD EPYC, Intel Xeon).", "r²SCAN saddle search and single point, in our DFT code, 5 runs (167 atoms): 282 to 889 s each on 8 vCPUs (AMD EPYC).", "single points in HSE06, DD-PBE0, HISS, with the search for lower states, in our DFT code, 8 runs (167 atoms): 41 to 180 s each on one H200.", "HSE06 saddle search and single point, in our DFT code, 4 runs (167 atoms): 31 to 39 s each on one H200.", "r²SCAN relaxation and single point, in our DFT code, 4 runs (167 atoms): 261 to 286 s each on 8 vCPUs (AMD EPYC).", "HSE06 relaxation and single point, in our DFT code, 4 runs (167 atoms): 23 to 32 s each on one H200.", "the whole cell's rough r²SCAN force constants, by finite differences, in our DFT code, 5 runs (167 atoms): 158 to 234 s each on one H200.", "the whole cell's rough r²SCAN force constants, by finite differences, in our DFT code (167 atoms): 177 s on one H100."]}